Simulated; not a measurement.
{"formula": "Ra3CdTa2O9", "space_group": "P-3m1", "property": "band gap", "method": {"name": "HSE06, without phonons or spin–orbit coupling, but for the values that name the coupling", "program": "dft"}, "notes": ["The change that spin–orbit coupling makes to the gap is from HSE06 made self-consistent with it.", "The remaining notes are on the crystal's structure and ground state.", "Nearly all the compounds of Ra from which the hull is built are copies of like elements' compounds, so a missing competing phase is likelier than usual."], "values": {"band_gap_eV": 5.16, "gap_type": "indirect", "valence_top_at": "A", "conduction_bottom_at": "Γ", "least_direct_gap_eV": 5.25, "least_direct_gap_at": "A", "band_gap_with_spin_orbit_eV": 4.98, "least_direct_gap_with_spin_orbit_eV": 5.05}, "structure": {"cell": {"a": 5.954, "c": 7.346}, "sites": [["Ra", "1a", 0, 0, 0], ["Ra", "2d", "1/3", "2/3", 0.3369], ["Cd", "1b", 0, 0, 0.5], ["Ta", "2d", "1/3", "2/3", 0.8323], ["O", "3e", 0.5, 0, 0], ["O", "6i", 0.1781, 0.8219, 0.6873]], "relaxed_in": "r²SCAN", "starting_structure": "a guess, made by putting other elements into another crystal's structure, with its cell estimated from like compounds, by learned potentials and a fit to DFT's volumes"}, "ground_state": {"method": "r²SCAN", "program": "dft", "energy_above_hull_meV_per_atom": 0, "band_gap_eV": 4.14, "band_gap_with_spin_orbit_eV": 3.99, "magnetic_order": "none"}, "notes_on_the_results": {"on_the_method": {"known_error": "In our tests on 35 oxides of early transition metals to which it gave over 4 eV, HSE06's gap was always wider than the measured one, mostly an edge of absorption, by 1.0 eV on average."}}, "run_times": {"this_property": ["HSE06 single point with band energies (15 atoms, 36 k-points, bands at 3 k-points): 27 s on 16 vCPUs (Intel Xeon).", "HSE06 single point (15 atoms, 18 k-points): 18 s on 16 vCPUs (Intel Xeon).", "HSE06+SOC single point (15 atoms, 18 k-points): 4.6 min on 32 vCPUs (Intel Xeon).", "Together these used 2.7 vCPU-hours."]}}